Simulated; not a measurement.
{"formula": "Th8HfS17", "space_group": "C2/m", "property": "Bader charges", "method": {"name": "r²SCAN, with Bader's analysis of the density", "program": "our DFT code", "known_error": "In our tests on over 100 crystals, our DFT code's and VASP's mean charges of an element differed by 0.01 e in the median, and by about 0.3 e at most, in perchlorates, where our DFT code's match a calculation with all the electrons."}, "notes": ["A Bader charge is not an oxidation state: in a salt it's usually smaller, and in an alloy it also counts how the atoms share the space.", "Our own script averages the atoms' charges, and gives any maximum of the density on a bond between two like atoms of a non-metal or metalloid to those atoms.", "Electrons between the atoms, as in an electride, count as an atom's unless the density has a maximum there.", "The values leave out spin–orbit coupling.", "The remaining notes are on the crystal's structure and ground state.", "r²SCAN can give a metal moments that are too large, or that the real one lacks, and can choose the wrong order."], "caution": "The crystal's structure or ground state is in some doubt; see the notes after the results.", "structure": {"cell": {"a": 13.616, "b": 8.772, "c": 10.77, "beta": 101.03}, "sites": [["Th", "4i", 0.2064, 0, 0.4578], ["Th", "4i", 0.3176, 0, 0.9806], ["Th", "8j", 0.0565, 0.2447, 0.7055], ["Hf", "2a", 0, 0, 0], ["S", "2c", 0, 0, 0.5], ["S", "4i", 0.0613, 0, 0.2317], ["S", "4i", 0.2062, 0, 0.7232], ["S", "4i", 0.306, 0, 0.2464], ["S", "4i", 0.4797, 0, 0.8348], ["S", "8j", 0.1267, 0.3024, 0.4703], ["S", "8j", 0.1337, 0.1924, 0.972]], "relaxed_in": "r²SCAN", "starting_structure": "a guess, made by putting other elements into another crystal's structure, and relaxing or resizing it with learned potentials"}, "values": {"mean_charges_e": {"Th": 2.36, "Hf": 2.08, "S": -1.23}, "mean_basin_volumes_Å3": {"Th": 20.5, "Hf": 12.7, "S": 26.8}}, "ground_state": {"method": "r²SCAN", "program": "our DFT code", "energy_above_hull_meV_per_atom": 23, "magnetic_order": "ferromagnetic", "kind_of_order_is_decided_in_this_method": false}, "notes_on_the_results": {"notes": ["The remaining notes are on the crystal's structure and ground state.", "The magnetic order is undecided, since the lowest states are too close to rank with confidence.", "The ground state's Fermi level lies about 0.3 eV above a gap of about 1.8 eV, with 2 electrons between them for every 26 atoms."]}, "run_times": {"this_property": ["Our DFT code, r²SCAN single point with Bader charges (26 atoms, 144 k-points, spin-polarised): 4.6 min on 16 vCPUs (Intel Xeon)."]}}